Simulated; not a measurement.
{"formula": "BeS", "space_group": "P6_3mc", "property": "spontaneous polarisation and its reversal", "method": {"name": "r²SCAN, with a search for a non-polar structure from which the Berry phase could be followed, at 0 K", "program": "The DFT code, with our own scripts for that search", "known_error": "The error of these figures isn't known, since our tests against measurement counted no such run."}, "notes": ["Of six far references that were found, DFT was given only the two that a learned potential, PET-OMat, chose after relaxing each itself. No value here is the potential's.", "References were sought only in the crystal's primitive cell. An antipolar order that needs a larger cell wasn't tried, and could lie far lower, even below the crystal.", "The search can miss a real ferroelectric, as in our tests it did NaNO₂, which reverses by turning its groups.", "The remaining notes are on the crystal's structure and ground state.", "The gap in r²SCAN is typically 20 to 30% too narrow, by our tests."], "caution": "Some of these results are doubtful; see the notes after them.", "structure": {"cell": {"a": 3.442, "c": 39.393}, "sites": [["Be", "2a", 0, 0, 0], ["Be", "2a", 0, 0, 0.2141], ["Be", "2b", "1/3", "2/3", 0.0714], ["Be", "2b", "1/3", "2/3", 0.2855], ["Be", "2b", "1/3", "2/3", 0.4286], ["Be", "2b", "1/3", "2/3", 0.6428], ["Be", "2b", "1/3", "2/3", 0.857], ["S", "2a", 0, 0, 0.0535], ["S", "2a", 0, 0, 0.2677], ["S", "2b", "1/3", "2/3", 0.1249], ["S", "2b", "1/3", "2/3", 0.339], ["S", "2b", "1/3", "2/3", 0.4821], ["S", "2b", "1/3", "2/3", 0.6963], ["S", "2b", "1/3", "2/3", 0.9107]], "relaxed_in": "r²SCAN", "starting_structure": "a guess, made by putting other elements into another crystal's structure, and relaxing or resizing it with learned potentials"}, "values": {"spontaneous_polarisation_μC_per_cm2": null, "switching_barrier_upper_bound_meV_per_atom": null, "polar_well_depth_upper_bound_meV_per_atom": null, "ideal_switching_field_upper_bound_MV_per_cm": null}, "ground_state": {"method": "r²SCAN", "program": "dft", "energy_above_hull_meV_per_atom": 0, "magnetic_order": "none"}, "notes_on_the_results": {"notes": ["This run failed a check, so its figures are only in these notes, as calculated, and aren't given as values. The non-polar structure that was found is so distant that, without a firm path to it, it says little of the polar well.", "No polarisation or barrier is given. The reference is a non-polar structure halfway to the reversed crystal, but a point on the way to it couldn't be calculated. Each atom is taken straight to a nearby place of its kind in the reversed copy, so routes on which a group turns far, and most on which layers slide, aren't tried.", "Relaxed with its symmetry held, the reference has space group P6_3/mmc, and came out 158 meV per atom above the crystal.", "With its own axes and origin, it has a = 3.466 Å and c = 46.461 Å, with Be at 2c (1/3, 2/3, 0.25), Be at 4e (0, 0, 0.0506), Be at 4e (0, 0, 0.1766), Be at 4f (1/3, 2/3, 0.0855), S at 2b (0, 0, 0.25), S at 4e (0, 0, 0.0981), S at 4f (1/3, 2/3, 0.0381) and S at 4f (1/3, 2/3, 0.1754).", "This reference did relax, but we give no depth for the polar well where a calculation on its route failed or is in doubt.", "The search found only far references, which take a large shear, or a shift of over 1.2 Å for some atom or 0.56 Å as a root mean square. A real crystal may well not switch by so long a route."]}, "run_times": {"this_property": ["The learned potential PET-OMat, screening of polarisation-switching paths (28 atoms, 6 paths): 61 s on 4 vCPUs (AMD EPYC).", "r²SCAN relaxation, 6 runs (28 atoms): from 12 s (49 k-points, 2 steps) to 43 s (49 k-points, 14 steps) on 16 vCPUs (Intel Xeon), summing to 2.5 min.", "r²SCAN single point with band energies, 2 runs (28 atoms, 49 k-points): 20 s (bands at 54 k-points) and 29 s (bands at 65 k-points) on 16 vCPUs (Intel Xeon).", "The DFT code, check of an input that wasn't run, unfinished: 1 s on 16 vCPUs (Intel Xeon).", "Together these used 56 vCPU-minutes."]}}